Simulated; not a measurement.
{"subject": "Segregation of C to the Σ3 (111)[1-10] symmetric tilt boundary of Mo (bcc)", "series": ["Guests at the Σ3 (111)[1-10] symmetric tilt boundary of Mo (bcc), in which the guest changes", "C at the grain boundaries of Mo (bcc), in which the boundary changes", "C at the Σ3 (111)[1-10] symmetric tilt boundary of bcc metals, in which the host changes"], "method": "Plane-wave PAW r²SCAN, at a cutoff of 450 eV, with no spin–orbit coupling, zero-point energy or entropy. The periodic cell has 120 sites and one guest for every 0.69 nm² of the boundary, 8.9 Å from its images. Its size is fixed, and its second boundary, whose atoms are held, is 13.9 Å away. The learned potential PET-MAD proposed forms at the boundary from 157 starts. r²SCAN relaxed 18 of those forms, mostly the likeliest to be lowest. The perfect crystal, in a cell of 128 sites, was searched likewise. The starts had the guest both on sites and in holes, and an atom that it replaces goes to the perfect crystal. The boundary has more symmetry than the whole cell, so some of the forms that were relaxed may be near copies. Only the lowest of any that match is listed. A guest beside a vacancy wasn't tried, and a large one may lie lower there. Relaxations ran to 0.015 eV/Å, looser than the program's default, on 6 k-points with a Gaussian smearing of 0.25 eV. Each energy is a single point on 30 k-points, at a smearing of 0.15 eV, with a search for lower electronic states, extrapolated to no smearing. In those the program solves a few k-points and interpolates to the rest, which isn't its default, and the search's trials take a coarser mesh. The other cells' meshes are about as dense. The other methods are such single points on r²SCAN's lowest structures, scaled to their own volume of Mo: PBEsol (390 eV, lengths × 0.9932) and RPBE (390 eV, lengths × 1.008). Neighbours are an element's atoms up to 1.25 times as far as its nearest. A segregation energy is a form's energy less that of the guest's lowest form in the perfect crystal, so a negative one means that the boundary binds it. Whether the guest would dissolve or precipitate isn't tested.", "known_errors": "In our tests on 14 cases in metals, twice the area moved the lowest segregation energy by 0.04 eV on average (6% of the mean size, and at most 0.20 eV), and the change in the work of separation by 0.05 eV on average (5% of the mean size, and at most 0.39 eV). Harder searches on other potentials found a form over 0.05 eV lower, in the bulk or at the boundary, in none of 40 random cases, and on the faces in 1 of 40.", "lab_check": "This sort missed its lab check, of segregation energies in metals. Differences between guests' enthalpies in one metal were off by 0.43 eV, or 139% of their measured size. The median of three of our higher-energy boundaries stood for a polycrystal. Ours is the lowest site's energy at 0 K, while a measurement is made hot, and averages over many sites.", "clean_boundary": {"method": "r²SCAN", "crystal": "bcc", "sigma": 3, "disorientation_deg": 60.0, "energy_J_m2": 2.026, "excess_volume_A": 0.26, "work_of_separation_J_m2": 4.41, "roomiest_hole_radius_A": 2.1, "roomiest_hole_radius_in_the_bulk_A": 1.76, "repeat_in_coincidence_cells": 1, "found_by": "A search of 2,861 trials on interatomic potentials, ranked by the learned PET-MAD, varied the grains' slide, the boundary's number of atoms and its repeat, at the crystal's composition. r²SCAN relaxed the lowest candidates, and this is the lowest of those that ended soundly, or the simplest that ties with it. Another form lies within 3% of its energy."}, "in_the_perfect_crystal": [{"form": "interstitial", "r²SCAN": {"nearest_site_of_the_clean_cell_A": 1.58, "guest_to_neighbours_A": {"Mo": [1.94, 1.94, 2.18, 2.18, 2.18, 2.18]}, "guest_Voronoi_volume_A3": 9.2, "largest_move_of_the_host_A": 0.37, "guest_Bader_charge_e": -1.55}}, {"form": "in place of Mo", "r²SCAN": {"site_without_the_guest": {"neighbours": "14 Mo at a mean 2.91 Å", "Voronoi_volume_A3": 15.6}, "guest_off_that_site_A": 1.31, "guest_to_neighbours_A": {"Mo": [2.12, 2.12, 2.12, 2.12, 2.12]}, "guest_Voronoi_volume_A3": 13.0, "largest_move_of_the_host_A": 0.28, "guest_Bader_charge_e": -1.35, "above_the_lowest_eV": 1.39}}], "at_the_boundary": [{"form": "interstitial, on the plane", "r²SCAN": {"nearest_site_of_the_clean_cell_A": 1.91, "guest_to_neighbours_A": {"Mo": [2.11, 2.13, 2.13, 2.15, 2.15, 2.17]}, "guest_Voronoi_volume_A3": 10.4, "largest_move_of_the_host_A": 0.24, "guest_Bader_charge_e": -1.49, "segregation_energy_eV": -2.44}}, {"form": "interstitial, 2.7 Å from the plane", "r²SCAN": {"nearest_site_of_the_clean_cell_A": 1.19, "guest_to_neighbours_A": {"Mo": [2.11, 2.14, 2.15, 2.15, 2.16, 2.19]}, "guest_Voronoi_volume_A3": 10.5, "largest_move_of_the_host_A": 1.09, "guest_Bader_charge_e": -1.49, "segregation_energy_eV": -1.91}}, {"form": "in place of Mo, 1.4 Å from the plane", "r²SCAN": {"site_without_the_guest": {"neighbours": "10 Mo at a mean 2.76 Å", "Voronoi_volume_A3": 15.4}, "guest_off_that_site_A": 0.97, "guest_to_neighbours_A": {"Mo": [2.05, 2.09, 2.21, 2.21, 2.21, 2.35]}, "guest_Voronoi_volume_A3": 11.0, "largest_move_of_the_host_A": 0.63, "guest_Bader_charge_e": -1.48, "segregation_energy_eV": -1.21}}, {"form": "in place of Mo, 1.4 Å from the plane (the tightest site)", "r²SCAN": {"site_without_the_guest": {"neighbours": "10 Mo at a mean 2.77 Å", "Voronoi_volume_A3": 15.4}, "guest_off_that_site_A": 0.91, "guest_to_neighbours_A": {"Mo": [2.08, 2.09, 2.2, 2.22, 2.23, 2.33]}, "guest_Voronoi_volume_A3": 11.1, "largest_move_of_the_host_A": 0.68, "guest_Bader_charge_e": -1.48, "segregation_energy_eV": -1.14}}, {"form": "interstitial, 1.0 Å from the plane", "r²SCAN": {"nearest_site_of_the_clean_cell_A": 1.65, "guest_to_neighbours_A": {"Mo": [1.95, 1.99, 2.14, 2.14, 2.23]}, "guest_Voronoi_volume_A3": 11.2, "largest_move_of_the_host_A": 0.33, "guest_Bader_charge_e": -1.39, "segregation_energy_eV": -1.06}}, {"form": "interstitial, 0.9 Å from the plane", "r²SCAN": {"nearest_site_of_the_clean_cell_A": 1.59, "guest_to_neighbours_A": {"Mo": [1.95, 1.99, 2.15, 2.2, 2.3]}, "guest_Voronoi_volume_A3": 11.4, "largest_move_of_the_host_A": 0.36, "guest_Bader_charge_e": -1.39, "segregation_energy_eV": -0.94}}, {"form": "interstitial, 1.0 Å from the plane", "r²SCAN": {"nearest_site_of_the_clean_cell_A": 1.53, "guest_to_neighbours_A": {"Mo": [1.94, 1.97, 2.14, 2.15, 2.22]}, "guest_Voronoi_volume_A3": 11.2, "largest_move_of_the_host_A": 0.44, "guest_Bader_charge_e": -1.39, "segregation_energy_eV": -0.74}}, {"form": "interstitial, 1.8 Å from the plane", "r²SCAN": {"nearest_site_of_the_clean_cell_A": 1.33, "guest_to_neighbours_A": {"Mo": [1.96, 1.99, 2.15, 2.17, 2.18, 2.27]}, "guest_Voronoi_volume_A3": 9.5, "largest_move_of_the_host_A": 0.63, "guest_Bader_charge_e": -1.56, "segregation_energy_eV": -0.7}}], "lowest_form": {"segregation_energy_eV": {"r²SCAN": -2.44, "PBEsol": -2.4, "RPBE": -2.22}, "agreement": "The methods agree on the sign. In r²SCAN, PBEsol and RPBE the boundary binds the guest. They span 0.22 eV, or 9% of the largest."}, "cohesion": {"method": "The cell is parted at the weakest cut that was found for the clean boundary (others may be as weak) by 13 Å of vacuum, with a dipole correction, and relaxed. The change in the work of separation is the guest's energy on the faces less that in its lowest form at the boundary (Rice and Wang's measure), so a positive one strengthens it and a negative one embrittles it. This is ideal brittle parting, with no plasticity, and it matters only as far as the guest gathers there. r²SCAN relaxed 4 of the potential's forms on the faces.", "lab_check": "This sort passed its lab check, of the sign of a guest's effect on cohesion in metals. Most of those measurements are loose, and the size of the change is unchecked.", "with_the_guest_in_its_lowest_form_on_or_just_under_either_face": {"form": "added, 0.4 Å beyond the outermost plane of a face", "r²SCAN": {"guest_to_neighbours_A": {"Mo": [2.06, 2.06, 2.08, 2.14]}, "largest_move_of_the_host_A": 0.25, "guest_Bader_charge_e": -1.29, "change_in_work_function_eV": 0.04, "segregation_energy_eV": -1.5}, "change_in_work_of_separation_eV_per_guest": {"r²SCAN": 0.94, "PBEsol": 1.01, "RPBE": 0.82}, "at_this_coverage": {"r²SCAN": {"J_m2": 0.22, "percent_of_the_clean_work": 5.0}}, "agreement": "The methods agree on the sign. In r²SCAN, PBEsol and RPBE it raises the work of separation of the boundary. They span 0.19 eV, or 19% of the largest."}, "with_the_guest_left_where_that_cut_finds_it": "the same form"}, "structure": {"about": "The lowest form at the boundary, relaxed in r²SCAN, in Å, from the guest outwards. The boundary is normal to z.", "cell": [[8.912, 0.0, 0.0], [4.456, 7.718, 0.0], [0.0, 0.0, 27.811]], "atoms": "C 0.00 0.00 0.00; Mo -0.03 -0.90 -1.91; Mo 0.02 1.69 1.30; Mo 0.02 -1.01 1.88; Mo 2.14 0.23 0.00; Mo -2.14 0.23 0.01; Mo -0.02 1.77 -1.25; Mo 2.22 -2.24 -1.23; Mo -2.27 -2.23 -1.23; Mo -2.21 -2.37 1.22; Mo 2.26 -2.36 1.22; Mo 0.00 -3.58 0.00; Mo -2.20 0.24 2.88; Mo 2.20 0.40 -2.87; Mo 2.26 0.24 2.87; Mo -2.26 0.40 -2.86; Mo -2.22 2.82 1.94; Mo 2.28 2.81 1.94; Mo 0.03 1.52 3.83; Mo 2.21 2.95 -1.94; Mo -0.04 1.68 -3.82; Mo -2.26 2.95 -1.93; Mo -0.03 -3.48 -2.87; Mo 0.03 -3.64 2.87; Mo -0.04 -0.88 -4.70; Mo 0.04 -1.06 4.70; Mo 4.42 1.65 -1.22; Mo 4.49 1.49 1.22; Mo 2.18 -2.18 -3.81; Mo -2.25 -2.18 -3.80; Mo -4.43 -1.05 1.95; Mo -2.18 -2.34 3.80; Mo -4.49 -0.90 -1.94; Mo 2.24 -2.33 3.80; Mo -4.46 -3.52 0.01; Mo -2.19 2.80 4.69; Mo 2.26 2.80 4.69; Mo 2.19 2.97 -4.69; Mo -2.26 2.97 -4.69; Mo -2.19 0.22 5.60; Mo 2.19 0.41 -5.60; Mo 2.27 0.22 5.60; Mo -2.27 0.41 -5.60; Mo 4.42 1.68 -3.80; Mo 4.49 1.52 3.81; Mo -4.49 -3.45 -2.88; Mo -4.42 -3.58 2.89; Mo -4.42 -1.05 4.69; Mo -4.49 -0.88 -4.69; Mo -0.04 -3.45 -5.60; Mo 0.04 -3.63 5.60; Mo 0.04 1.51 6.52; Mo -0.04 1.71 -6.52; Mo 2.19 -2.16 -6.51; Mo -2.27 -2.16 -6.51; Mo -2.19 -2.35 6.51; Mo 2.27 -2.35 6.51; Mo -0.04 -0.87 -7.42; Mo 0.04 -1.07 7.42; Mo -4.50 -3.44 -5.59; Mo -4.42 -3.62 5.60; Mo 4.41 1.70 -6.51; Mo 4.50 1.51 6.51; Mo -2.18 2.79 7.42; Mo 2.27 2.79 7.42; Mo 2.18 2.99 -7.42; Mo -2.27 2.99 -7.42; Mo -2.18 0.20 8.34; Mo 2.18 0.42 -8.34; Mo 2.27 0.20 8.34; Mo -2.28 0.43 -8.34; Mo -4.41 -1.07 7.42; Mo -4.50 -0.87 -7.42; Mo -0.05 -3.43 -8.34; Mo 0.05 -3.65 8.34; Mo 0.05 1.49 9.24; Mo -0.05 1.72 -9.24; Mo 2.18 -2.14 -9.24; Mo -2.28 -2.14 -9.24; Mo -2.18 -2.37 9.24; Mo 2.27 -2.37 9.24; Mo -4.50 -3.43 -8.34; Mo -4.41 -3.65 8.34; Mo -0.05 -0.85 -10.13; Mo 0.05 -1.08 10.13; Mo 4.41 1.72 -9.24; Mo 4.50 1.49 9.24; Mo -2.18 2.78 10.13; Mo 2.28 2.78 10.13; Mo 2.18 3.00 -10.12; Mo -2.28 3.00 -10.12; Mo -4.41 -1.08 10.13; Mo -4.50 -0.85 -10.12; Mo -2.18 0.19 11.06; Mo 2.17 0.44 -11.06; Mo 2.28 0.19 11.06; Mo -2.28 0.44 -11.06; Mo -0.05 -3.41 -11.06; Mo 0.05 -3.67 11.06; Mo 0.05 1.48 12.00; Mo -0.05 1.73 -11.99; Mo 2.17 -2.13 -11.99; Mo -2.28 -2.13 -11.99; Mo -4.51 -3.42 -11.06; Mo -2.18 -2.38 12.00; Mo 2.28 -2.38 12.00; Mo -4.40 -3.67 11.06; Mo -0.06 -0.84 -12.69; Mo 0.05 -1.10 12.69; Mo 4.40 1.73 -11.99; Mo 4.51 1.48 12.00; Mo -2.17 2.76 12.69; Mo 2.28 2.76 12.69; Mo 2.17 3.02 -12.69; Mo -2.29 3.02 -12.69; Mo -4.40 -1.10 12.69; Mo -4.51 -0.84 -12.69; Mo 2.23 0.32 -13.90; Mo -2.23 0.32 -13.90; Mo 0.00 -3.54 -13.90; Mo -4.46 -3.54 -13.90"}, "run_times": ["relaxations with the learned potential PET-MAD, which propose the guest's sites, 3 runs (120 to 128 atoms): 76 to 219 s each on 16 vCPUs (AMD EPYC, Intel Xeon).", "r²SCAN relaxation, 32 runs (120 to 129 atoms): 161 to 700 s each on 8 vCPUs (AMD EPYC).", "r²SCAN single point, with a search for lower electronic states, in the DFT code, 20 runs (120 to 128 atoms): 340 to 962 s each on 16 vCPUs (AMD EPYC).", "r²SCAN single point, with a search for lower electronic states, in the DFT code, 3 runs (120 to 129 atoms): 35 to 62 s each on one H200.", "r²SCAN single point, with a search for lower electronic states, in the DFT code (128 atoms): 37 s on one H100.", "PBEsol stresses of the perfect crystal, for its lattice, in the DFT code (1 atoms): 5 s on 16 vCPUs (AMD EPYC).", "PBEsol single point, with a search for lower electronic states, in the DFT code, 2 runs (121 to 129 atoms): 225 to 288 s each on 16 vCPUs (AMD EPYC).", "PBEsol single point, with a search for lower electronic states, in the DFT code, 4 runs (120 to 128 atoms): 22 to 34 s each on one H200.", "RPBE stresses of the perfect crystal, for its lattice, in the DFT code (1 atoms): 4 s on 16 vCPUs (AMD EPYC).", "RPBE single point, with a search for lower electronic states, in the DFT code, 2 runs (121 to 129 atoms): 192 to 280 s each on 16 vCPUs (AMD EPYC).", "RPBE single point, with a search for lower electronic states, in the DFT code, 4 runs (120 to 128 atoms): 21 to 41 s each on one H200.", "r²SCAN relaxation, in which at least one calculation stopped for want of memory, 8 runs: 497 to 1,579 s each on 8 vCPUs (AMD EPYC).", "r²SCAN relaxation, 4 runs (120 atoms): 19 to 32 s each on one H200.", "r²SCAN relaxation, 4 runs (120 to 121 atoms): 277 to 378 s each on 16 vCPUs (AMD EPYC)."]}